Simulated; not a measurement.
{"formula": "RbRhAs2O7", "space_group": "P-1", "property": "effective masses", "method": {"name": "r²SCAN without spin–orbit coupling or phonons, as the bare bands' conductivity masses, averaged over each edge's carriers at 300 K", "program": "The DFT code and BoltzTraP2 26.3.1"}, "notes": ["A carrier's mass is the harmonic mean over directions.", "The distance to the next band is the least at one k-point, among the states within 0.1 eV of the edge.", "Coordinates of k are in the reciprocal axes of the conventional cell.", "The remaining notes are on the crystal's structure and ground state.", "In our tests on compounds of Rh, Ir, Pd, Pt or Au with oxygen or a halogen, the gap in r²SCAN was typically 30 to 50% narrower than HSE06's, which may itself be too wide."], "caution": "Some of these results are doubtful; see the notes after them.", "values": {"electron_mass_mₑ": 1.6, "electron_masses_by_direction_mₑ": {"at 5° from b": 0.62, "at 6° from the normal to the ab plane": 4.6, "at 14° from a": 17}, "electron_density_of_states_mass_mₑ": 3.6, "effective_density_of_conduction_states_at_300_K_per_cm3": 1.7e+20, "conduction_bottom_at": "near k = (0.09, 0.01, −0.01)", "distance_to_the_next_conduction_band_eV": 0.16, "hole_mass_mₑ": 5.2, "hole_masses_by_direction_mₑ": {"at 9° from b": 2.5, "at 8° from the normal to the ab plane": 7.8, "at 16° from a": 19}, "hole_density_of_states_mass_mₑ": 5.8, "effective_density_of_valence_states_at_300_K_per_cm3": 3.5e+20, "valence_top_at": "zone-boundary point k = (0.5, 0, 0)", "distance_to_the_next_valence_band_eV": 0.07}, "structure": {"cell": {"a": 6.401, "b": 6.503, "c": 8.267, "alpha": 95.93, "beta": 104.3, "gamma": 103.65}, "sites": [["Rb", "1a", 0, 0, 0], ["Rb", "1b", 0, 0, 0.5], ["Rh", "2i", 0.3777, 0.6895, 0.2264], ["As", "2i", 0.1745, 0.4651, 0.8113], ["As", "2i", 0.4891, 0.2489, 0.334], ["O", "2i", 0.0878, 0.6924, 0.2808], ["O", "2i", 0.2096, 0.6534, 0.9769], ["O", "2i", 0.2319, 0.6104, 0.6485], ["O", "2i", 0.3136, 0.3703, 0.2161], ["O", "2i", 0.3268, 0.2857, 0.8305], ["O", "2i", 0.4368, 0.0101, 0.2141], ["O", "2i", 0.4445, 0.2458, 0.5256]], "relaxed_in": "r²SCAN", "starting_structure": "a guess, made by putting other elements into another crystal's structure, and relaxing or resizing it with learned potentials"}, "ground_state": {"method": "r²SCAN", "program": "dft", "energy_above_hull_meV_per_atom": 0, "magnetic_order": "none"}, "notes_on_the_results": {"notes": ["The gap of these bands, 1.77 eV, is well under HSE06's with spin–orbit coupling, 3.34, but HSE06 can overstate the gaps of such compounds, so either may be the nearer."], "on_the_method": {"known_error": "We have no test on bands as narrow as its holes', whose masses depend strongly on the functional, and whose real carriers often hop as small polarons."}}, "run_times": {"this_property": ["r²SCAN single point with band energies, 5 runs (22 atoms, 36 k-points): from 19 s (bands at 271 k-points) to 37 s (bands at 294 k-points) on 16 vCPUs (Intel Xeon), summing to 2.6 min.", "r²SCAN single point with band energies (22 atoms, 36 k-points, bands at 1 k-point): 22 s on 4 vCPUs (Intel Xeon).", "BoltzTraP2, band interpolation and Boltzmann transport (22 atoms, 9 bands, 635 irreducible k-points): 11 s on 4 vCPUs (Intel Xeon).", "Together these used 43 vCPU-minutes."]}}